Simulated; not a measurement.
{"formula": "Fr2CoS2", "space_group": "Ibam", "property": "effective masses", "method": {"name": "r²SCAN+rVV10 without spin–orbit coupling or phonons, as the bare bands' conductivity masses, averaged over each edge's carriers at 300 K", "program": "The DFT code and BoltzTraP2 26.3.1"}, "notes": ["A carrier's mass is the harmonic mean over directions.", "The distance to the next band is the least at one k-point, among the states within 0.1 eV of the edge.", "The moments are held in their order, which a real crystal may have lost at 300 K. Another order, even of nearly the same energy, can halve or double a heavy mass.", "The remaining notes are on the crystal's structure and ground state.", "Nearly all the compounds of Fr from which the hull is built are copies of like elements' compounds, so a missing competing phase is likelier than usual.", "Without a U, the gap in r²SCAN+rVV10 of a compound with moments on an open d shell can be several times too narrow.", "r²SCAN+rVV10 can choose the wrong magnetic order, or give one to a crystal that really has none."], "caution": "Some of these results are doubtful; see the notes after them.", "values": {"electron_mass_mₑ": 4.9, "electron_masses_by_direction_mₑ": {"along c": 2.1, "along b": 14, "along a": 15}, "electron_density_of_states_mass_mₑ": 6.3, "effective_density_of_conduction_states_at_300_K_per_cm3": 3.9e+20, "distance_to_the_next_conduction_band_of_its_spin_eV": 0.0, "hole_mass_mₑ": 3.9, "hole_masses_by_direction_mₑ": {"along c": 2.0, "along b": 5.9, "along a": 12}, "hole_density_of_states_mass_mₑ": 6.8, "effective_density_of_valence_states_at_300_K_per_cm3": 4.4e+20, "distance_to_the_next_valence_band_of_its_spin_eV": 0.0}, "structure": {"cell": {"a": 7.283, "b": 14.018, "c": 6.312}, "sites": [["Fr", "8j", 0.1664, 0.348, 0], ["Co", "4a", 0, 0, 0.25], ["S", "8j", 0.1636, 0.0883, 0]], "relaxed_in": "r²SCAN+rVV10", "starting_structure": "a guess, made by putting other elements into another crystal's structure, with its cell estimated from like compounds, by learned potentials and a fit to DFT's volumes"}, "ground_state": {"method": "r²SCAN+rVV10", "program": "dft", "energy_above_hull_meV_per_atom": 0, "magnetic_order": "antiferromagnetic"}, "notes_on_the_results": {"notes": ["The gap of these bands, 1.48 eV, is well under HSE06's, 3.12, but HSE06 can overstate the gaps of such compounds, so either may be the nearer.", "The magnetic cell is twice as large as the crystal's primitive cell. That folds the bands, so the next band can be the same one, brought from another wavevector."], "on_the_method": {"known_error": "We have no test on magnets or on bands as narrow as its electrons' and holes', whose masses depend strongly on the functional, and whose real carriers often hop as small polarons."}}, "run_times": {"this_property": ["r²SCAN+rVV10 single point with band energies, 6 runs (20 atoms, 64 k-points, spin-polarised): from 64 s (bands at 1 k-point) to 8.1 min (bands at 320 k-points) on 16 vCPUs, summing to 22 min.", "BoltzTraP2, band interpolation and Boltzmann transport (20 atoms, 26 bands, 378 irreducible k-points): 5 s on 4 vCPUs (AMD EPYC).", "Together these used 5.9 vCPU-hours."]}}